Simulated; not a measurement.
{"subject": "Segregation of Zn to the (11-23)[1-100] symmetric tilt boundary of Ru (hcp)", "series": ["Guests at the (11-23)[1-100] symmetric tilt boundary of Ru (hcp), in which the guest changes", "Zn at the grain boundaries of Ru (hcp), in which the boundary changes", "Zn at the (11-23)[1-100] symmetric tilt boundary of hcp metals, in which the host changes"], "method": "Plane-wave PAW r²SCAN, at a cutoff of 450 eV, with no spin–orbit coupling, zero-point energy or entropy. The periodic cell has 156 sites and one guest for every 0.83 nm² of the boundary, 9.2 Å from its images. Its size is fixed, and its second boundary, whose atoms are held, is 13.0 Å away. The learned potential PET-MAD proposed forms at the boundary from 23 starts. r²SCAN relaxed 6 of those forms, mostly the likeliest to be lowest. The perfect crystal, in a cell of 96 sites, was searched likewise. The starts had the guest both on sites and in holes, and an atom that it replaces goes to the perfect crystal. A guest beside a vacancy wasn't tried, and a large one may lie lower there. Relaxations ran to 0.015 eV/Å, looser than the program's default, on 4 k-points with a Gaussian smearing of 0.25 eV. Each energy is a single point on 25 k-points, at a smearing of 0.15 eV, with a search for lower electronic states, extrapolated to no smearing. In those the program solves a few k-points and interpolates to the rest, which isn't its default, and the search's trials take a coarser mesh. The other cells' meshes are about as dense. The other methods are such single points on r²SCAN's lowest structures, scaled to their own volume of Ru: PBEsol (360 eV, lengths × 0.9954) and RPBE (360 eV, lengths × 1.0116). Neighbours are an element's atoms up to 1.25 times as far as its nearest. A segregation energy is a form's energy less that of the guest's lowest form in the perfect crystal, so a negative one means that the boundary binds it. Whether the guest would dissolve or precipitate isn't tested.", "known_errors": "In our tests on 14 cases in metals, twice the area moved the lowest segregation energy by 0.04 eV on average (6% of the mean size, and at most 0.20 eV), and the change in the work of separation by 0.05 eV on average (5% of the mean size, and at most 0.39 eV). Harder searches on other potentials found a form over 0.05 eV lower, in the bulk or at the boundary, in none of 40 random cases, and on the faces in 1 of 40.", "lab_check": "This sort missed its lab check, of segregation energies in metals. Differences between guests' enthalpies in one metal were off by 0.43 eV, or 139% of their measured size. The median of three of our higher-energy boundaries stood for a polycrystal. Ours is the lowest site's energy at 0 K, while a measurement is made hot, and averages over many sites.", "clean_boundary": {"method": "r²SCAN", "crystal": "hcp", "disorientation_deg": 87.18, "energy_J_m2": 1.886, "excess_volume_A": 0.29, "work_of_separation_J_m2": 5.13, "roomiest_hole_radius_A": 2.09, "roomiest_hole_radius_in_the_bulk_A": 1.89, "repeat_in_coincidence_cells": 1, "found_by": "A search of 1,621 trials on interatomic potentials, ranked by the learned PET-MAD, varied the grains' slide, the boundary's number of atoms and its repeat, at the crystal's composition. r²SCAN relaxed the lowest candidates, and this is the lowest of those that ended soundly, or the simplest that ties with it."}, "in_the_perfect_crystal": [{"form": "in place of Ru", "r²SCAN": {"site_without_the_guest": {"neighbours": "12 Ru at a mean 2.67 Å", "Voronoi_volume_A3": 13.5}, "guest_to_neighbours_A": {"Ru": [2.67, 2.67, 2.67, 2.67, 2.67, 2.67, 2.72, 2.72, 2.72, 2.72, 2.72, 2.72]}, "guest_Voronoi_volume_A3": 13.8, "largest_move_of_the_host_A": 0.03, "guest_Bader_charge_e": 0.32}}], "at_the_boundary": [{"form": "in place of Ru, on the plane (the roomiest site)", "such_places_per_nm2": 3.63, "r²SCAN": {"site_without_the_guest": {"neighbours": "12 Ru at a mean 2.77 Å", "Voronoi_volume_A3": 15.4}, "guest_to_neighbours_A": {"Ru": [2.67, 2.67, 2.67, 2.67, 2.77, 2.78, 2.83, 2.83, 2.86, 2.87, 2.93, 2.93]}, "guest_Voronoi_volume_A3": 15.6, "largest_move_of_the_host_A": 0.08, "guest_Bader_charge_e": 0.35}}, {"form": "in place of Ru, 0.6 Å from the plane", "such_places_per_nm2": 7.26, "r²SCAN": {"site_without_the_guest": {"neighbours": "10 Ru at a mean 2.67 Å", "Voronoi_volume_A3": 14.6}, "guest_to_neighbours_A": {"Ru": [2.53, 2.54, 2.56, 2.59, 2.69, 2.7, 2.72, 2.79, 2.85, 2.91]}, "guest_Voronoi_volume_A3": 15.0, "largest_move_of_the_host_A": 0.12, "guest_Bader_charge_e": 0.31}}, {"form": "in place of Ru, 1.2 Å from the plane", "such_places_per_nm2": 7.26, "r²SCAN": {"site_without_the_guest": {"neighbours": "10 Ru at a mean 2.65 Å", "Voronoi_volume_A3": 14.2}, "guest_to_neighbours_A": {"Ru": [2.47, 2.6, 2.61, 2.61, 2.63, 2.64, 2.66, 2.71, 2.73, 3.04]}, "guest_Voronoi_volume_A3": 14.6, "largest_move_of_the_host_A": 0.1}}, {"form": "in place of Ru, 1.7 Å from the plane", "such_places_per_nm2": 7.26, "r²SCAN": {"site_without_the_guest": {"neighbours": "11 Ru at a mean 2.66 Å", "Voronoi_volume_A3": 13.8}, "guest_to_neighbours_A": {"Ru": [2.57, 2.62, 2.63, 2.63, 2.64, 2.65, 2.65, 2.68, 2.69, 2.77, 2.91]}, "guest_Voronoi_volume_A3": 14.1, "largest_move_of_the_host_A": 0.12, "guest_Bader_charge_e": 0.29}}, {"form": "in place of Ru, 3.1 Å from the plane", "such_places_per_nm2": 7.26, "r²SCAN": {"site_without_the_guest": {"neighbours": "12 Ru at a mean 2.68 Å", "Voronoi_volume_A3": 13.6}, "guest_to_neighbours_A": {"Ru": [2.61, 2.65, 2.65, 2.65, 2.65, 2.68, 2.68, 2.7, 2.71, 2.74, 2.77, 2.78]}, "guest_Voronoi_volume_A3": 13.7, "largest_move_of_the_host_A": 0.08, "guest_Bader_charge_e": 0.32}}, {"form": "in place of Ru, 3.6 Å from the plane (the tightest site)", "such_places_per_nm2": 7.26, "r²SCAN": {"site_without_the_guest": {"neighbours": "12 Ru at a mean 2.67 Å", "Voronoi_volume_A3": 13.4}, "guest_to_neighbours_A": {"Ru": [2.63, 2.64, 2.64, 2.66, 2.66, 2.67, 2.67, 2.7, 2.71, 2.72, 2.76, 2.78]}, "guest_Voronoi_volume_A3": 13.7, "largest_move_of_the_host_A": 0.07, "guest_Bader_charge_e": 0.32}}], "cohesion": {"method": "The cell is parted at the weakest cut that was found for the clean boundary (others may be as weak) by 13 Å of vacuum, with a dipole correction, and relaxed. The change in the work of separation is the guest's energy on the faces less that in its lowest form at the boundary (Rice and Wang's measure), so a positive one strengthens it and a negative one embrittles it. This is ideal brittle parting, with no plasticity, and it matters only as far as the guest gathers there. r²SCAN relaxed 3 of the potential's forms on the faces.", "lab_check": "This sort passed its lab check, of the sign of a guest's effect on cohesion in metals. Most of those measurements are loose, and the size of the change is unchecked.", "doubts": ["Some of these results are doubtful; see the notes after them."], "with_the_guest_in_its_lowest_form_on_or_just_under_either_face": {"form": "in place of Ru, in the outermost plane of a face", "r²SCAN": {"site_without_the_guest": {"neighbours": "6 Ru at a mean 2.59 Å"}, "guest_to_neighbours_A": {"Ru": [2.59, 2.63, 2.63, 2.65, 2.7, 2.77]}, "largest_move_of_the_host_A": 0.07, "guest_Bader_charge_e": 0.2, "change_in_work_function_eV": 0.0, "segregation_energy_eV": -1.9}, "change_in_work_of_separation_eV_per_guest": {"r²SCAN": -0.98, "PBEsol": -1.11, "RPBE": -0.96}, "at_this_coverage": {"r²SCAN": {"J_m2": -0.19, "percent_of_the_clean_work": -3.7}}, "agreement": "The methods agree on the sign. In r²SCAN, PBEsol and RPBE it lowers the work of separation of the boundary. They span 0.15 eV, or 14% of the largest."}, "with_the_guest_left_where_that_cut_finds_it": "the same form", "notes_on_the_results": {"doubts": ["In r²SCAN, on the faces, the cell without the guest is magnetic, which may be an artefact."]}}, "structure": {"about": "The lowest form at the boundary, relaxed in r²SCAN, in Å, from the guest outwards. The boundary is normal to z.", "cell": [[7.025, -5.884, 0.0], [7.025, 5.884, 0.0], [0.0, 0.0, 26.038]], "atoms": "Zn 0.00 0.00 0.00; Ru -2.20 -0.95 1.17; Ru 2.21 -0.94 -1.17; Ru -1.34 1.57 1.69; Ru 1.34 1.58 -1.69; Ru -0.21 -1.83 -2.08; Ru 0.21 -1.84 2.08; Ru -1.00 0.69 -2.56; Ru 1.00 0.68 2.56; Ru 1.13 2.55 0.62; Ru -1.13 2.56 -0.62; Ru -2.50 -0.93 -1.20; Ru 2.50 -0.95 1.20; Ru 1.20 -3.33 -0.59; Ru -1.20 -3.35 0.60; Ru -1.35 -0.29 3.59; Ru 1.35 -0.29 -3.59; Ru 3.31 1.56 1.69; Ru -3.32 1.56 -1.69; Ru 0.21 3.13 3.08; Ru -3.55 2.53 0.59; Ru -0.21 3.14 -3.08; Ru 3.55 2.54 -0.59; Ru -3.68 0.67 2.54; Ru 3.68 0.68 -2.55; Ru 2.15 -2.74 -3.08; Ru -2.15 -2.75 3.08; Ru 4.71 0.08 0.02; Ru -4.72 0.08 -0.03; Ru -0.99 -4.33 -1.68; Ru 0.98 -4.34 1.68; Ru -0.98 -1.20 -4.55; Ru 0.98 -1.21 4.55; Ru -2.54 -2.75 -3.09; Ru 2.54 -2.76 3.09; Ru 3.33 -0.29 3.61; Ru -3.33 -0.28 -3.61; Ru 0.12 4.95 1.21; Ru -2.15 2.19 4.07; Ru -0.12 4.96 -1.21; Ru 2.15 2.20 -4.08; Ru 0.20 1.26 5.04; Ru -0.20 1.27 -5.04; Ru 4.49 -1.77 -2.03; Ru -4.49 -1.78 2.02; Ru 2.53 2.19 4.08; Ru -2.53 2.20 -4.08; Ru -0.18 -3.67 -4.07; Ru 0.18 -3.68 4.07; Ru -4.85 -1.78 -2.03; Ru 4.85 -1.79 2.03; Ru -3.71 -1.21 4.53; Ru 3.71 -1.21 -4.53; Ru 1.37 -2.15 -5.53; Ru -1.37 -2.15 5.53; Ru 5.67 0.67 2.56; Ru -5.67 0.67 -2.56; Ru -2.16 0.32 6.01; Ru 2.16 0.33 -6.01; Ru 2.53 0.32 6.02; Ru -2.53 0.33 -6.02; Ru -1.36 4.68 4.54; Ru 1.36 4.68 -4.54; Ru 0.97 3.73 5.53; Ru -0.97 3.74 -5.53; Ru -3.31 -2.15 -5.54; Ru 3.31 -2.15 5.53; Ru -4.48 1.26 5.03; Ru 4.48 1.27 -5.03; Ru -0.18 -0.60 -7.00; Ru 0.18 -0.60 7.00; Ru -6.04 -0.29 3.59; Ru 6.04 -0.28 -3.60; Ru 4.88 1.26 5.04; Ru -4.88 1.27 -5.04; Ru -1.36 2.80 6.51; Ru 1.37 2.80 -6.51; Ru -0.97 -3.08 -6.51; Ru 0.97 -3.08 6.51; Ru 0.97 1.88 7.49; Ru -0.96 1.88 -7.49; Ru 3.32 2.81 6.51; Ru -3.31 2.81 -6.51; Ru -0.18 -5.56 -6.02; Ru 0.19 -5.57 6.02; Ru -4.50 -0.60 7.00; Ru 4.50 -0.59 -7.00; Ru -2.15 -1.54 7.98; Ru 2.16 -1.53 -7.98; Ru -2.53 -1.53 -7.99; Ru 2.53 -1.54 7.99; Ru -4.87 -0.59 -7.00; Ru 4.87 -0.60 7.00; Ru -3.72 1.87 7.49; Ru 3.72 1.88 -7.49; Ru 1.38 -4.00 -7.49; Ru -1.37 -4.01 7.49; Ru -1.37 0.93 8.48; Ru 1.38 0.93 -8.48; Ru 0.19 4.35 7.99; Ru -0.19 4.35 -7.99; Ru -3.31 0.93 -8.48; Ru 3.31 0.93 8.48; Ru -0.17 -2.47 -8.94; Ru 0.18 -2.47 8.94; Ru 0.97 0.02 9.42; Ru -0.97 0.02 -9.43; Ru -2.17 3.41 8.94; Ru 2.17 3.42 -8.94; Ru -0.97 -4.95 -8.48; Ru 0.97 -4.95 8.48; Ru 2.52 3.41 8.94; Ru -2.51 3.42 -8.94; Ru -3.71 0.02 9.42; Ru 3.72 0.02 -9.42; Ru 0.18 2.47 9.94; Ru -0.18 2.48 -9.94; Ru -1.37 -0.95 10.46; Ru 1.38 -0.95 -10.46; Ru -2.16 -3.41 9.94; Ru 2.16 -3.41 -9.94; Ru -2.52 -3.41 -9.94; Ru 2.53 -3.41 9.94; Ru -5.65 0.02 -9.42; Ru 5.66 0.02 9.42; Ru -3.31 -0.95 -10.46; Ru 3.32 -0.95 10.46; Ru -2.17 1.51 10.99; Ru 2.18 1.52 -10.98; Ru -2.51 1.52 -10.99; Ru 2.51 1.52 10.99; Ru 0.95 -1.82 11.33; Ru -0.94 -1.82 -11.33; Ru 0.97 4.93 10.46; Ru -0.97 4.93 -10.46; Ru -0.17 -4.37 -10.99; Ru 0.17 -4.37 10.99; Ru 0.11 0.66 11.81; Ru -0.11 0.66 -11.81; Ru -3.73 -1.82 11.33; Ru 3.74 -1.82 -11.33; Ru -1.39 4.06 11.33; Ru 1.40 4.06 -11.33; Ru -4.57 0.66 11.81; Ru 4.58 0.66 -11.81; Ru -4.79 0.66 -11.81; Ru 4.80 0.66 11.81; Ru -1.21 -2.83 12.44; Ru 1.21 -2.83 -12.44; Ru 1.14 3.05 12.44; Ru -1.13 3.05 -12.44; Ru -3.47 -2.83 -12.44; Ru 3.48 -2.83 12.44; Ru -2.34 -0.36 13.02; Ru 2.35 -0.36 13.02; Ru 0.00 5.53 13.02"}, "run_times": ["relaxations with the learned potential PET-MAD, which propose the guest's sites, 3 runs (96 to 156 atoms): 123 to 161 s each on 16 vCPUs (AMD EPYC, Intel Xeon).", "r²SCAN relaxation, 11 runs (96 to 156 atoms): 79 to 1,050 s each on 8 vCPUs (AMD EPYC, Intel Xeon).", "r²SCAN single point, with a search for lower electronic states, in the DFT code, 2 runs (96 atoms): 659 to 870 s each on 8 vCPUs (AMD EPYC).", "PBEsol stresses of the perfect crystal, for its lattice, in the DFT code (2 atoms): 13 s on 16 vCPUs (AMD EPYC).", "PBEsol single point, with a search for lower electronic states, in the DFT code, 2 runs (96 atoms): 295 to 427 s each on 8 vCPUs (AMD EPYC).", "RPBE stresses of the perfect crystal, for its lattice, in the DFT code (2 atoms): 13 s on 16 vCPUs (AMD EPYC).", "RPBE single point, with a search for lower electronic states, in the DFT code, 2 runs (96 atoms): 255 to 439 s each on 8 vCPUs (AMD EPYC).", "r²SCAN single point, with a search for lower electronic states, in the DFT code, 7 runs (156 atoms): 1,541 to 2,287 s each on 16 vCPUs (Intel Xeon).", "PBEsol single point, with a search for lower electronic states, in the DFT code (156 atoms): 835 s on 16 vCPUs (AMD EPYC).", "PBEsol single point, with a search for lower electronic states, in the DFT code, 2 runs (156 atoms): 25 to 37 s each on one H200.", "RPBE single point, with a search for lower electronic states, in the DFT code (156 atoms): 585 s on 16 vCPUs (AMD EPYC).", "RPBE single point, with a search for lower electronic states, in the DFT code, 2 runs (156 atoms): 28 to 47 s each on one H200.", "r²SCAN relaxation (156 atoms): 44 s on one H200.", "r²SCAN relaxation, 4 runs (156 to 157 atoms): 44 to 50 s each on one H100.", "r²SCAN single point, with a search for lower electronic states, in the DFT code (156 atoms): 240 s on one H200.", "r²SCAN single point, with a search for lower electronic states, in the DFT code, 2 runs (156 to 157 atoms): 265 to 266 s each on one H100.", "PBEsol single point, with a search for lower electronic states, in the DFT code (156 atoms): 46 s on one H100.", "RPBE single point, with a search for lower electronic states, in the DFT code (156 atoms): 48 s on one H100."]}